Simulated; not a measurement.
{"film": "amorphous In–Ga oxide (In:Ga = 2:1)", "defect": "one H in an oxygen vacancy", "series": "Single H atoms in oxygen vacancies in amorphous In–Ga oxide (In:Ga = 2:1), from site to site", "method": "Plane-wave PAW DFT in our DFT code, at the one k-point (¼, ¼, ¼) and at the film's own fixed lattice. r²SCAN found the structures, with the middle of a smooth cutoff at 330 eV in the searches and then at 540 eV. HSE06, DD-PBE0 and HISS are single points at those structures, at 510 eV. DD-PBE0 has 1/ε∞ = 0.259 of exact exchange, by the film's calculated ε∞, and HISS is a double range-separated hybrid. An even number of electrons was relaxed without spin, and then tested for a lower magnetic state in r²SCAN, but in the hybrids only at saddles with a narrow gap. \"HSE06, relaxed\" is no single point, but has each structure converged again in HSE06. At each charge DFT relaxed starting structures about the site, and for a full shell that stayed there a learned potential proposed more. The lowest form at the site was taken, which needn't be the lowest in the cell. Where hops were searched, it then settled, step by step, into any lower minimum that it reaches with its electrons kept, either over less than 0.2 eV or, if that minimum is no hop away, by a way no higher than its lowest hop. Values are for the settled form unless they say otherwise. Only forms with the H on metal were searched, and a hydroxyl beside trapped electrons may lie lower. Further electrons count as the defect's if a metal within 4.2 Å of the H has a good share of them, so their trap may be a new bond beside it. Some starts at −1 moved metals or an O by 1 to 3 Å to make room for one, and how fast such a form arises is unknown. The learned potential followed up only the first round of those starts, and only where that gave a new or lower form. A hop moves an O or H by over 1.5 Å to another site, or changes what an H is bonded to. It keeps any trapped electrons at every minimum and saddle on its way, and in r²SCAN has a barrier back of at least 0.15 eV. Its barrier is r²SCAN's highest saddle over the start, with no zero-point energy or correction for images. Where it has several, those within 0.1 eV of that one were tested too, and some lower ones, as where its prefactor is large. Its rate adds the waiting time over any of them that lengthens the wait by a quarter or more in some method. An untested one may still be the slowest. A rate is along that one way, and counts no time in any minimum but the start. A hop's end may fall further. A single hop may be undone, so these aren't the activation energies of diffusion. Climbing-image nudged elastic bands (NEBs) ran towards the likeliest neighbouring minima. A saddle was sought at each hump, and any that converged was relaxed down both sides, until saddles, or NEBs with no hump, joined the two ends, or a few rounds had run. The lowest hops found are given, with each sort of end in turn. Rates are from harmonic transition-state theory with quantum modes and no thermal expansion, times Skodje and Truhlar's tunnelling factor for a parabolic barrier. A prefactor is one saddle's rate divided by exp(−barrier/kT), so it includes the zero-point energy, which the barrier leaves out. Every method's rate has r²SCAN's prefactor, in which any other mode within 15 cm⁻¹ of zero counts as 15. The modes are the whole cell's, at the lower cutoff. Structures and charges are r²SCAN's. In, Ga and Zn count as bonded to O within 2.65, 2.35 and 2.5 Å, and to H within 2.45, 2.2 and 2.25. A bond to O is broken or made if it passes that by 0.15 Å on both sides. Coordinates are in Å from the O, the vacant site, the H or the middle of two H.", "film's_making": "The film is modelled by 8 cubic, periodic and stoichiometric cells of 180 atoms, with no surface and no hydrogen of their own. A learned potential cooled each from a melt, at 10 K/ps from 1,900 to 700 K, at no pressure. r²SCAN relaxed the cells to zero pressure, though a cube keeps a shear stress of about 1 GPa, and aged them: it put a vacancy (neutral, and +2) or a proton at each O, or a hydride beside each metal atom, relaxed, undid that and relaxed again, and kept any form that was over 0.04 eV lower with no O–O or metal–metal bond. A wider search can still find lower ones. A sputtered or ALD film isn't made so, and its structure may differ.", "known_errors": "At 34 sites r²SCAN's search was repeated with twice the effort and another seed. Of their 50 lowest barriers, 37 stayed within 0.05 eV. The rest moved by a median of 24%, and three several-fold, mostly as the defect began in another form. At the full cutoff and with opposite finite differences, 12 hops' r²SCAN prefactors moved by 0.08 of a decade (root mean square; 20%), but the harmonic approximation itself wasn't tested. Converged again in cells eight times as large, in r²SCAN at the lower cutoff, 61 barriers moved by 0.10 eV (root mean square; 12% of their mean), and most where the defect rearranges the film widely. Nine more had saddles whose filled level lay over r²SCAN's conduction edge or within 0.3 eV of it, and at least four of those ionised. Even with their electrons kept at the defect, the nine fell by 25% on average (17% in HSE06 at those structures), and two by over 75%. At the same structures, 31 r²SCAN barriers differed in VASP by 0.05 eV (root mean square; 6%). Against the RPA at the same structures, 36 barriers of defects with H were on average 12% lower in r²SCAN, and 7 to 8% in HSE06 and DD-PBE0, while HISS's scattered by 12%. For 24 of bare vacancies, the root mean square difference was 5% in HSE06 and DD-PBE0, 10% in r²SCAN and 14% in HISS.", "lab_check": "We found no measured barrier or rate that is known to be this defect's, so these values are unchecked. Models of films' anneals and transistors' drift that were built on like calculations have missed their tests against measurements.", "cell": {"atoms": "In48 Ga24 O108", "side_Å": 13.21, "film's_density_g/cm³": 6.44}, "site": "cell 7, site 147 (In2Ga), an O that was chosen at random, apart from its cell's others", "charges": [{"charge": "+1", "start": {"vacant_O_site_in_the_perfect_film": {"its_metals_(and_how_many_O_each_has)": "Ga at 1.83 Å (4 O), In at 2.08 Å (6 O), In at 2.20 Å (6 O)", "Bader_charge_e": -1.3, "electron's_potential_energy_over_the_mean_at_O_eV": 0.18}, "hydrogen_is": "H on metal", "hydrogen": [{"nearest_O_Å": 2.495, "its_metals": "Ga at 1.66 Å (3 O), In at 2.03 Å (5 O)", "Bader_charge_e": -0.48}]}, "search": "36 relaxations at neighbouring places, 34 NEBs and 38 saddles", "ionising": "It can give electrons to the conduction band, as it becomes a hydroxyl. In r²SCAN the lowest such way found has its top 1.36 eV over the start. That is only an upper bound, and has no rate, since the band lies well over its true edge at this k-point.", "hops": [{"hop": "from H on metal to a hydroxyl", "saddles_on_the_way": 1, "H_moves_Å": [1.01], "film's_change": {"furthest_move": "O by 2.41 Å", "move_over_0.5_Å": "10 O, 5 In and 2 Ga", "bonds_broken": "8 In–O and 3 Ga–O", "bonds_made": "7 In–O and 2 Ga–O"}, "saddle": {"its_unstable_mode_moves_most": "H", "hydrogen": [{"nearest_O_Å": 2.416, "its_metals": "In at 1.79 Å (5 O), In at 2.26 Å (5 O)", "Bader_charge_e": -0.43}], "atoms_within_3.5_Å_of_the_moving_H_xyz": "H 0.00 0.00 0.00; In 0.49 -1.42 0.98; In 1.42 1.66 0.59; O 1.23 0.75 -1.94; Ga -2.01 1.28 0.50; O -1.69 1.38 -1.28; O 1.04 0.39 2.32; In -0.79 0.04 -2.51; O -0.60 2.47 0.90; O 0.71 -2.57 -0.87; O -2.33 -0.13 1.70; O -1.49 -2.62 0.77", "imaginary_wavenumber_cm⁻¹": 69}, "end": {"hydrogen_is": "a hydroxyl", "hydrogen": [{"nearest_O_Å": 0.98, "next_O_Å": 2.08, "between_those_O_Å": 2.78, "nearest_O's_metals": "Ga at 1.87 Å (4 O), In at 2.17 Å (6 O)", "Bader_charge_e": 0.55}], "trapped_electrons": {"of_the_highest_filled_level": "In with 4 O has 18% (and gains 0.61 e), In with 4 O has 14% (and gains 0.45 e)", "closest_of_those_metals": "In–In at 2.90 Å, against 3.36 in the perfect film"}}, "end_over_the_start_eV": {"r²SCAN": -0.84, "HSE06": -1.17, "DD-PBE0": -1.17, "HISS": -1.37, "HSE06, relaxed": -1.14}, "barrier_eV": {"r²SCAN": 0.36, "HSE06": 0.37, "DD-PBE0": 0.37, "HISS": 0.42, "HSE06, relaxed": 0.39}, "barrier's_range_across_methods": {"eV": 0.06, "percent_of_their_mean": 15}, "zero-point_change_eV": -0.05, "rates": {"100 °C": {"prefactor_THz": 37.0, "log10_of_the_rate_per_second": {"r²SCAN": 8.7, "HSE06": 8.6, "DD-PBE0": 8.6, "HISS": 7.9, "HSE06, relaxed": 8.3}, "range_in_decades": 0.8, "H's_rate_over_D's": 1.2}, "250 °C": {"prefactor_THz": 29.0, "log10_of_the_rate_per_second": {"r²SCAN": 10.0, "HSE06": 9.9, "DD-PBE0": 9.9, "HISS": 9.5, "HSE06, relaxed": 9.7}, "range_in_decades": 0.5, "H's_rate_over_D's": 1.1}, "400 °C": {"prefactor_THz": 27.0, "log10_of_the_rate_per_second": {"r²SCAN": 10.7, "HSE06": 10.7, "DD-PBE0": 10.7, "HISS": 10.3, "HSE06, relaxed": 10.5}, "range_in_decades": 0.4, "H's_rate_over_D's": 1.1}}}, {"hop": "H moves among the metals", "saddles_on_the_way": 3, "H_moves_Å": [2.45], "film's_change": {"furthest_move": "O by 1.85 Å", "move_over_0.5_Å": "9 O", "bonds_broken": "3 In–O and 2 Ga–O", "bonds_made": "3 In–O and 2 Ga–O"}, "saddle": {"its_unstable_mode_moves_most": "H", "hydrogen": [{"nearest_O_Å": 2.355, "its_metals": "Ga at 1.54 Å (3 O), In at 2.43 Å (5 O)", "Bader_charge_e": -0.4}], "atoms_within_3.5_Å_of_the_moving_H_xyz": "H 0.00 0.00 0.00; Ga -0.44 1.41 -0.44; O -0.08 -2.35 -0.09; In 1.94 -1.44 0.27; O 2.43 0.41 1.06; Ga -1.94 -1.98 0.15; O 0.99 2.64 -0.03; O -2.59 -0.49 1.05; O -0.21 1.78 -2.24; O -2.06 2.12 0.01; O -2.55 -0.69 -1.40; Ga -1.90 -0.03 2.62; In 0.51 0.14 -3.22", "imaginary_wavenumber_cm⁻¹": 70}, "end": {"hydrogen_is": "H on metal", "hydrogen": [{"nearest_O_Å": 2.631, "its_metals": "Ga at 1.56 Å (3 O), Ga at 2.12 Å (4 O)", "Bader_charge_e": -0.4}]}, "end_over_the_start_eV": {"r²SCAN": 0.78, "HSE06": 0.76, "DD-PBE0": 0.77, "HISS": 0.81, "HSE06, relaxed": 0.77}, "barrier_eV": {"r²SCAN": 1.04, "HSE06": 1.05, "DD-PBE0": 1.06, "HISS": 1.15, "HSE06, relaxed": 1.05}, "barrier's_range_across_methods": {"eV": 0.11, "percent_of_their_mean": 10}, "zero-point_change_eV": -0.01, "rates": {"100 °C": {"prefactor_THz": 4.4, "log10_of_the_rate_per_second": {"r²SCAN": -1.4, "HSE06": -1.6, "DD-PBE0": -1.7, "HISS": -2.9, "HSE06, relaxed": -1.5}, "range_in_decades": 1.5, "H's_rate_over_D's": 1.0}, "250 °C": {"prefactor_THz": 4.7, "log10_of_the_rate_per_second": {"r²SCAN": 2.6, "HSE06": 2.5, "DD-PBE0": 2.5, "HISS": 1.6, "HSE06, relaxed": 2.6}, "range_in_decades": 1.1, "H's_rate_over_D's": 1.0}, "400 °C": {"prefactor_THz": 5.0, "log10_of_the_rate_per_second": {"r²SCAN": 4.9, "HSE06": 4.8, "DD-PBE0": 4.8, "HISS": 4.1, "HSE06, relaxed": 4.8}, "range_in_decades": 0.8, "H's_rate_over_D's": 1.0}}}, {"hop": "H moves among the metals", "saddles_on_the_way": 1, "H_moves_Å": [2.83], "film's_change": {"furthest_move": "O by 2.73 Å", "move_over_0.5_Å": "3 O", "bonds_broken": "2 In–O and 1 Ga–O", "bonds_made": "2 In–O and 1 Ga–O"}, "saddle": {"its_unstable_mode_moves_most": "H", "hydrogen": [{"nearest_O_Å": 2.454, "its_metals": "In at 2.02 Å (5 O), Ga at 2.09 Å (4 O)", "Bader_charge_e": -0.51}], "atoms_within_3.5_Å_of_the_moving_H_xyz": "H 0.00 0.00 0.00; In 1.53 0.87 -0.99; Ga -1.84 -0.96 -0.18; O -1.87 -0.22 1.57; O 1.39 -1.08 -1.73; In 1.29 -2.18 0.07; O -0.93 -2.48 0.37; O 1.26 2.39 0.34; Ga -0.49 -0.87 2.62; O -1.61 -0.98 -2.13; O 1.12 -1.66 2.10; O 0.12 1.81 -2.39; Ga 0.67 2.27 2.06; Ga 0.01 -1.40 -2.92; O 0.30 0.79 3.16; O -2.85 1.49 -0.95", "imaginary_wavenumber_cm⁻¹": 276}, "end": {"hydrogen_is": "H on metal", "hydrogen": [{"nearest_O_Å": 2.516, "its_metals": "Ga at 1.57 Å (4 O)", "Bader_charge_e": -0.42}]}, "end_over_the_start_eV": {"r²SCAN": -0.17, "HSE06": -0.13, "DD-PBE0": -0.14, "HISS": -0.18, "HSE06, relaxed": -0.1}, "barrier_eV": {"r²SCAN": 1.16, "HSE06": 1.15, "DD-PBE0": 1.16, "HISS": 1.26, "HSE06, relaxed": 1.19}, "barrier's_range_across_methods": {"eV": 0.11, "percent_of_their_mean": 9}, "zero-point_change_eV": -0.06, "rates": {"100 °C": {"prefactor_THz": 20.0, "log10_of_the_rate_per_second": {"r²SCAN": -2.3, "HSE06": -2.2, "DD-PBE0": -2.4, "HISS": -3.7, "HSE06, relaxed": -2.7}, "range_in_decades": 1.4, "H's_rate_over_D's": 1.7}, "250 °C": {"prefactor_THz": 14.0, "log10_of_the_rate_per_second": {"r²SCAN": 2.0, "HSE06": 2.1, "DD-PBE0": 2.0, "HISS": 1.0, "HSE06, relaxed": 1.7}, "range_in_decades": 1.0, "H's_rate_over_D's": 1.5}, "400 °C": {"prefactor_THz": 12.0, "log10_of_the_rate_per_second": {"r²SCAN": 4.4, "HSE06": 4.5, "DD-PBE0": 4.4, "HISS": 3.7, "HSE06, relaxed": 4.2}, "range_in_decades": 0.8, "H's_rate_over_D's": 1.3}}}, {"hop": "from H on metal to a hydroxyl", "saddles_on_the_way": 1, "H_moves_Å": [3.79], "film's_change": {"furthest_move": "O by 1.16 Å", "move_over_0.5_Å": "11 O and 1 In", "bonds_broken": "6 In–O and 2 Ga–O", "bonds_made": "4 In–O and 3 Ga–O"}, "saddle": {"its_unstable_mode_moves_most": "H", "hydrogen": [{"nearest_O_Å": 1.394, "next_O_Å": 2.44, "between_those_O_Å": 2.64, "nearest_O's_metals": "Ga at 1.90 Å (4 O), Ga at 2.08 Å (5 O), In at 2.19 Å (6 O)", "its_metals": "Ga at 1.83 Å (3 O), In at 2.27 Å (5 O)", "Bader_charge_e": 0.0}], "atoms_within_3.5_Å_of_the_moving_H_xyz": "H 0.00 0.00 0.00; O -1.23 -0.58 0.32; Ga 0.72 1.26 1.12; In 1.64 0.41 -1.52; O 0.29 -0.12 2.42; Ga -0.31 -1.84 1.69; O -0.85 2.21 1.26; O 1.04 -1.57 -1.95; Ga -1.90 -1.90 -0.87; In -2.62 1.04 0.82; O 1.23 2.47 -1.22; O 1.46 -2.41 1.33; O 0.09 0.92 -3.02; O -0.98 -3.07 0.25; O -2.91 0.87 -1.65; In 1.88 -2.88 -0.63", "imaginary_wavenumber_cm⁻¹": 1290}, "end": {"hydrogen_is": "a hydroxyl", "hydrogen": [{"nearest_O_Å": 1.048, "next_O_Å": 1.44, "between_those_O_Å": 2.47, "nearest_O's_metals": "Ga at 1.87 Å (4 O), In at 2.15 Å (5 O)", "Bader_charge_e": 0.61}], "trapped_electrons": {"of_the_highest_filled_level": "Ga with 3 O has 23% (and gains 0.69 e), In with 5 O has 16% (and gains 0.46 e)", "closest_of_those_metals": "Ga–In at 2.69 Å, against 3.20 in the perfect film"}}, "end_over_the_start_eV": {"r²SCAN": 0.16, "HSE06": 0.01, "DD-PBE0": 0.03, "HISS": 0.19}, "barrier_eV": {"r²SCAN": 1.39, "HSE06": 1.38, "DD-PBE0": 1.4, "HISS": 1.58, "HSE06, relaxed": 1.38}, "barrier's_range_across_methods": {"eV": 0.21, "percent_of_their_mean": 14}, "zero-point_change_eV": -0.06, "rates": {"100 °C": {"prefactor_THz": 740.0, "log10_of_the_rate_per_second": {"r²SCAN": -3.9, "HSE06": -3.7, "DD-PBE0": -4.0, "HISS": -6.5, "HSE06, relaxed": -3.8}, "range_in_decades": 2.8, "H's_rate_over_D's": 4.0}, "250 °C": {"prefactor_THz": 250.0, "log10_of_the_rate_per_second": {"r²SCAN": 1.0, "HSE06": 1.1, "DD-PBE0": 0.9, "HISS": -0.8, "HSE06, relaxed": 1.1}, "range_in_decades": 2.0, "H's_rate_over_D's": 2.2}, "400 °C": {"prefactor_THz": 170.0, "log10_of_the_rate_per_second": {"r²SCAN": 3.8, "HSE06": 3.9, "DD-PBE0": 3.8, "HISS": 2.4, "HSE06, relaxed": 3.9}, "range_in_decades": 1.5, "H's_rate_over_D's": 1.8}}, "notes": ["At the end, relaxing in HSE06 led to another structure, with a move of 0.7 Å, so that has no value."]}]}], "note_on_the_runs": "A run of rough relaxations has up to four, with the time of all and the steps of the longest.", "run_times": ["rough r²SCAN relaxations of a search, in our DFT code, 9 runs (180 atoms): 466 to 947 s each on 8 vCPUs (AMD EPYC).", "rough r²SCAN bands, with their saddles and descents, in our DFT code, 34 runs (180 atoms): 269 to 2,620 s each on 8 vCPUs (AMD EPYC, Intel Xeon).", "r²SCAN saddle search and single point, in our DFT code, 5 runs (180 atoms): 220 to 394 s each on 8 vCPUs (AMD EPYC, Intel Xeon).", "single points in HSE06, DD-PBE0, HISS, with the search for lower states, in our DFT code, 2 runs (180 atoms): 45 to 50 s each on one H100.", "HSE06 saddle search and single point, in our DFT code (180 atoms): 37 s on one H100.", "r²SCAN relaxation and single point, in our DFT code, 4 runs (180 atoms): 175 to 544 s each on 8 vCPUs (AMD EPYC, Intel Xeon).", "HSE06 relaxation and single point, in our DFT code (180 atoms): 35 s on one H100.", "the whole cell's rough r²SCAN force constants, by finite differences, in our DFT code, 4 runs (180 atoms): 170 to 207 s each on one H200.", "the whole cell's rough r²SCAN force constants, by finite differences, in our DFT code (180 atoms): 225 s on one H100.", "single points in HSE06, DD-PBE0, HISS, with the search for lower states, in our DFT code, 6 runs (180 atoms): 717 to 2,325 s each on 16 vCPUs (AMD EPYC, Intel Xeon).", "HSE06 saddle search and single point, in our DFT code, 3 runs (180 atoms): 1,183 to 1,387 s each on 16 vCPUs (AMD EPYC).", "HSE06 relaxation and single point, in our DFT code, 3 runs (180 atoms): 617 to 767 s each on 16 vCPUs (AMD EPYC, Intel Xeon)."]}